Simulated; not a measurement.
{"series": "Paramagnetic defects on a site of Zr in monoclinic ZrO₂, at the charge +2", "what_changes": "what is there (a small v is a vacancy)", "about": "These values are gathered from the members' own records, and the series may have further members that aren't given here. A pair of members is compared in the methods that have both. The methods disagree on it if two put it in opposite orders, each by more than any stated margin, and it's otherwise too close to tell if one is within that margin. Signs are counted likewise. A percentage is null where the mean size is within the margin. Agreement between methods doesn't show that they're right.", "quantities": [{"quantity": "the principal hyperfine coupling of ¹⁷O, for the shell and along the axis where it's largest in HSE06, in MHz", "methods_and_checks": ["These are calculated by DFT in VASP, in HSE06, a dielectric-dependent PBE0, r²SCAN and PBEsol, all at HSE06's static structure, with no spin–orbit coupling. Even in the hybrids, a small isotropic part can be off by tens of per cent or more for that reason, as each record's tests on radicals show. Each cell has one k-point. For the same spin density a coupling goes as 1/S. Against measured couplings, HSE06's median error in size was 7% for nuclei other than transition-metal guests' own, which passed our check, and 39% for those, which missed it: d³ and d⁵ ions were too small, and the d⁷ and d⁸ ions of Co, Ni and Cu too large."], "members": [{"member": "Ag_Zr, S = 1/2", "note": "a small coupling of Zr is rough; perhaps not the lowest state", "HSE06": -292.0, "DD-PBE0": -281.0, "r²SCAN": -306.0, "PBEsol": -188.0}, {"member": "Au_Zr, S = 1/2", "note": "a small coupling of Zr is rough", "HSE06": -293.0, "DD-PBE0": -282.0, "r²SCAN": -308.0, "PBEsol": -189.0}, {"member": "Co_Zr, S = 5/2", "note": "another state is close; a small coupling of Zr is rough; perhaps not the lowest state. In PBEsol its spin has another shape than in HSE06, and is probably another state's.", "HSE06": -68.6, "DD-PBE0": -67.0, "r²SCAN": -75.8, "PBEsol": -38.1}, {"member": "Cu_Zr, S = 3/2", "note": "another state is close; a small coupling of Zr is rough; perhaps not the lowest state", "HSE06": -107.0, "DD-PBE0": -103.0, "r²SCAN": -109.0, "PBEsol": -58.1}, {"member": "Fe_Zr, S = 3", "note": "a small coupling of Zr is rough", "HSE06": -56.5, "DD-PBE0": -55.1, "r²SCAN": -62.4, "PBEsol": -39.2}, {"member": "Ga_Zr, S = 3/2", "note": "a small coupling of Zr is rough; perhaps not the lowest state", "HSE06": -103.0, "DD-PBE0": -99.6, "r²SCAN": -112.0, "PBEsol": -62.3}, {"member": "Ir_Zr, S = 3/2", "note": "a small coupling of Zr is rough; the PAW file's error in its metal's a is large", "HSE06": -32.3, "DD-PBE0": -30.1, "PBEsol": -21.5}, {"member": "La_Zr, S = 3/2", "note": "a small coupling of Zr is rough; perhaps not the lowest state", "HSE06": -95.9, "DD-PBE0": -92.3, "r²SCAN": -98.8, "PBEsol": -58.0}, {"member": "Mn_Zr, S = 1/2", "note": "another state is close; has opposed spins; a small coupling of Zr is rough", "HSE06": 313.0}, {"member": "Ni_Zr, S = 1", "note": "a small coupling of Zr is rough; the PAW file's error in its metal's a is large; perhaps not the lowest state", "HSE06": -161.0, "DD-PBE0": -156.0, "r²SCAN": -174.0, "PBEsol": -88.8}, {"member": "Os_Zr, S = 1", "note": "a small coupling of Zr is rough; the PAW file's error in its metal's a is large", "HSE06": -27.8, "DD-PBE0": -26.8, "r²SCAN": -31.0, "PBEsol": -22.3}, {"member": "Pd_Zr, S = 1", "note": "a small coupling of Zr is rough; perhaps not the lowest state", "HSE06": -155.0, "DD-PBE0": -149.0, "r²SCAN": -155.0, "PBEsol": -84.3}, {"member": "Pt_Zr, S = 1", "note": "a small coupling of Zr is rough; the PAW file's error in its metal's a is large; perhaps not the lowest state", "HSE06": -144.0, "DD-PBE0": -135.0, "r²SCAN": -128.0, "PBEsol": -76.0}, {"member": "Rh_Zr, S = 3/2", "note": "a small coupling of Zr is rough; perhaps not the lowest state", "HSE06": -97.4, "DD-PBE0": -93.9, "r²SCAN": -99.9, "PBEsol": -53.7}, {"member": "Ru_Zr, S = 1", "note": "another state is close; a small coupling of Zr is rough", "HSE06": -36.4, "DD-PBE0": -35.2, "r²SCAN": -38.7, "PBEsol": -28.3}, {"member": "Tc_Zr, S = 1/2", "note": "a small coupling of Zr is rough", "HSE06": -30.6, "DD-PBE0": -29.8, "r²SCAN": -31.4, "PBEsol": -25.0}, {"member": "Ti_Zr, S = 1", "note": "a small coupling of Zr is rough; the PAW file's error in its metal's a is large; perhaps not the lowest state", "HSE06": -149.0, "DD-PBE0": -144.0, "r²SCAN": -160.0, "PBEsol": -99.5}, {"member": "V_Zr, S = 1/2", "note": "a small coupling of Zr is rough; perhaps not the lowest state", "HSE06": -289.0, "DD-PBE0": -277.0, "r²SCAN": -307.0, "PBEsol": -198.0}]}, {"quantity": "the principal hyperfine coupling of ⁹¹Zr, for the shell and along the axis where it's largest in HSE06, in MHz", "methods_and_checks": ["These are calculated by DFT in VASP, in HSE06, a dielectric-dependent PBE0, r²SCAN and PBEsol, all at HSE06's static structure, with no spin–orbit coupling. Even in the hybrids, a small isotropic part can be off by tens of per cent or more for that reason, as each record's tests on radicals show. Each cell has one k-point. For the same spin density a coupling goes as 1/S. Against measured couplings, HSE06's median error in size was 7% for nuclei other than transition-metal guests' own, which passed our check, and 39% for those, which missed it: d³ and d⁵ ions were too small, and the d⁷ and d⁸ ions of Co, Ni and Cu too large."], "members": [{"member": "Ag_Zr, S = 1/2", "note": "a small coupling of Zr is rough; perhaps not the lowest state", "HSE06": 12.6, "DD-PBE0": 11.7, "r²SCAN": 11.0, "PBEsol": 7.46}, {"member": "Au_Zr, S = 1/2", "note": "a small coupling of Zr is rough", "HSE06": 12.9, "DD-PBE0": 11.7, "r²SCAN": 11.3, "PBEsol": 7.94}, {"member": "Co_Zr, S = 5/2", "note": "another state is close; a small coupling of Zr is rough; perhaps not the lowest state. In PBEsol its spin has another shape than in HSE06, and is probably another state's.", "HSE06": 4.25, "DD-PBE0": 3.71, "r²SCAN": 3.78, "PBEsol": 1.73}, {"member": "Cu_Zr, S = 3/2", "note": "another state is close; a small coupling of Zr is rough; perhaps not the lowest state", "HSE06": 6.44, "DD-PBE0": 6.03, "r²SCAN": 6.15, "PBEsol": 4.75}, {"member": "Fe_Zr, S = 3", "note": "a small coupling of Zr is rough", "HSE06": -3.44, "DD-PBE0": -3.5, "r²SCAN": -3.2, "PBEsol": -3.74}, {"member": "Ga_Zr, S = 3/2", "note": "a small coupling of Zr is rough; perhaps not the lowest state", "HSE06": 6.66, "DD-PBE0": 6.3, "r²SCAN": 6.26, "PBEsol": 4.98}, {"member": "Ir_Zr, S = 3/2", "note": "a small coupling of Zr is rough; the PAW file's error in its metal's a is large", "HSE06": -7.77, "DD-PBE0": -7.95, "r²SCAN": -7.59, "PBEsol": -8.57}, {"member": "La_Zr, S = 3/2", "note": "a small coupling of Zr is rough; perhaps not the lowest state", "HSE06": 5.76, "DD-PBE0": 5.21, "r²SCAN": 4.47, "PBEsol": 3.81}, {"member": "Mn_Zr, S = 1/2", "note": "another state is close; has opposed spins; a small coupling of Zr is rough", "HSE06": -21.1}, {"member": "Ni_Zr, S = 1", "note": "a small coupling of Zr is rough; the PAW file's error in its metal's a is large; perhaps not the lowest state", "HSE06": 9.23, "DD-PBE0": 8.8, "r²SCAN": 9.02, "PBEsol": 6.92}, {"member": "Os_Zr, S = 1", "note": "a small coupling of Zr is rough; the PAW file's error in its metal's a is large", "HSE06": -8.4, "DD-PBE0": -8.53, "r²SCAN": -8.05, "PBEsol": -9.56}, {"member": "Pd_Zr, S = 1", "note": "a small coupling of Zr is rough; perhaps not the lowest state", "HSE06": 9.47, "DD-PBE0": 8.92, "r²SCAN": 8.96, "PBEsol": 7.73}, {"member": "Pt_Zr, S = 1", "note": "a small coupling of Zr is rough; the PAW file's error in its metal's a is large; perhaps not the lowest state", "HSE06": -8.51, "DD-PBE0": -8.81, "r²SCAN": -8.72, "PBEsol": -7.66}, {"member": "Rh_Zr, S = 3/2", "note": "a small coupling of Zr is rough; perhaps not the lowest state", "HSE06": 3.96, "DD-PBE0": 3.77, "r²SCAN": 3.58, "PBEsol": 3.05}, {"member": "Ru_Zr, S = 1", "note": "another state is close; a small coupling of Zr is rough", "HSE06": -7.16, "DD-PBE0": -7.26, "r²SCAN": -7.03, "PBEsol": -7.75}, {"member": "Tc_Zr, S = 1/2", "note": "a small coupling of Zr is rough", "HSE06": -17.8, "DD-PBE0": -18.0, "r²SCAN": -17.3, "PBEsol": -20.0}, {"member": "Ti_Zr, S = 1", "note": "a small coupling of Zr is rough; the PAW file's error in its metal's a is large; perhaps not the lowest state", "HSE06": 8.89, "DD-PBE0": 8.15, "r²SCAN": 8.4, "PBEsol": 6.86}, {"member": "V_Zr, S = 1/2", "note": "a small coupling of Zr is rough; perhaps not the lowest state", "HSE06": 13.0, "DD-PBE0": 11.8, "r²SCAN": 11.4, "PBEsol": 9.64}]}]}